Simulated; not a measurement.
{"material": "C2/m Al₂O₃(100) on Amm2 KNbO₃(100)", "family": "junctions of semiconductors and insulators", "design": {"substrate": "KNbO3", "film": "Al2O3 C2/m", "fit": 1}, "method": "One abrupt interface between two stoichiometric slabs in vacuum, at 0 K, with the film strained to the substrate. Indices are on the axes of each space group's standard setting. Each crystal was relaxed beforehand in r²SCAN+rVV10 in VASP. The learned potential PET-MAD ranked its faces and endings, and with D3 chose the arrangement, and but for magnetic metals and some other magnets set the film's thinning and inner displacements and each slab's far face, which DFT holds as they are. r²SCAN+rVV10 in our DFT code (PAW, 480 eV, dipole correction) relaxed up to 6 Å on each side of the interface, and the same atoms of each slab alone, for up to three pairs of endings. The values are those of the pair with the highest work of separation less the cost of its two cuts, which is the potential's less what the bare slabs gain in DFT. Band edges are those of the unstrained bulk crystals in HSE06, plus any spin–orbit shift from r²SCAN in VASP, lined up by the atoms' potentials in each slab's middle, and followed to the interface along any field there.", "check_against_measurements": {"summary": "The valence offsets were compared with published measurements on 103 pairs, whatever face was measured, and the conduction offsets on 40, many of them derived from measured gaps. They were 0.91 and 0.93 eV off (root mean square). Half of the valence offsets were within 0.38 eV, but 19 missed by over 1 eV, and the worst by 3.9 eV. Sorted afterwards, those with a face that is said to be made neutral by a partly filled plane, or with a warning of a field, did no better than predicting no change, and those with a gap of over 6 eV were about 1.2 eV off. The work and the dipole are unchecked. About a fifth of the library was added after this comparison: most of its magnets, ordered alloys and semimetals, every crystal of over 24 atoms, and those with Pr, Nd or a noble gas.", "properties": {"valence offset": {"bar": "missed, with a mean error in a change of 0.92 eV, against a bar of 0.35 and 1.76 for predicting no change", "least_change_taken_as_resolved": "0.95 eV"}, "conduction offset": {"bar": "missed, with a mean error in a change of 0.70 eV, against a bar of 0.35 and 1.42 for predicting no change", "least_change_taken_as_resolved": "0.95 eV"}}}, "known_limit": "Our DFT code often warns that a k-mesh, which is shifted off Γ, lacks the crystal's symmetry. For 107 bulk crystals with that warning, the HSE06 gaps were within 0.1 eV of VASP's. Its effect on the slabs is untested.", "warnings": ["Nothing tests how far the two crystals would react in time, or whether this interface could be grown. Other faces, endings or oxygen contents can give very different values."], "caution": "Some of these results are doubtful; see the notes after them.", "substrate": {"formula": "KNbO3", "space_group": "Amm2", "lattice_lengths_A": [3.965, 5.683, 5.701], "face": "(100)", "cells_in_the_ending": 2, "outer_planes_before_relaxing": "KO, Nb₂O₄ at 2.0 Å", "on_the_relaxed_bare_face": "each element's outermost atom lies at a depth of 0.0 Å for K, 0.1 Å for O and 1.8 Å for Nb", "hse06_gap_eV": 3.29, "r2scan_rvv10_gap_without_spin_orbit_coupling_eV": 2.38, "spin_orbit_coupling_included": true, "bare_ionisation_energy_eV": 5.46, "bare_electron_affinity_eV": 2.17}, "film": {"formula": "Al2O3", "space_group": "C2/m", "lattice_lengths_A": [11.754, 2.903, 5.61], "face": "(100)", "cells_in_the_ending": 1, "outer_planes_before_relaxing": "AlO₂, Al at 0.9 Å, O₂ at 2.0 Å", "on_the_relaxed_bare_face": "each element's outermost atom lies at a depth of 0.0 Å for O and 0.3 Å for Al", "note": "The lattice lengths are the unstrained crystal's, and the bare levels the strained film's.", "hse06_gap_eV": 6.64, "r2scan_rvv10_gap_without_spin_orbit_coupling_eV": 5.57, "spin_orbit_coupling_included": false, "bare_ionisation_energy_eV": 7.97, "bare_electron_affinity_eV": 1.34}, "fit": "2 cells of Al₂O₃(100) on 2 of KNbO₃(100), with [001] along [010], in 32.4 Å² and 130 atoms; the film is strained by +1.3% and −1.8% in the plane and +0.1% along its normal", "values": {"valence_offset_eV": 0.22, "conduction_offset_eV": 3.56, "work_of_separation_J_per_m2": 0.83, "shortest_distance_across_A": 1.95, "interface_dipole_eV": 2.73, "alignment": "staggered (type II), with the lower conduction edge in KNbO₃ and the higher valence edge in Al₂O₃"}, "standard_errors": {}, "definitions": {"valence_offset_eV": "The film's valence edge less the substrate's.", "conduction_offset_eV": "The film's conduction edge less the substrate's.", "work_of_separation_J_per_m2": "The energy to part the interface into two relaxed slabs, with the film still strained.", "shortest_distance_across_A": "The shortest distance between an atom of the substrate and one of the film.", "interface_dipole_eV": "How far joining raises the film's levels against the substrate's, from where a common vacuum level puts them."}, "search": ["the learned potential PET-MAD, with D3's dispersion, relaxed 32 placings, and has a work of separation of 0.81 J/m² for this one", "KNbO₃(100) is made neutral by a partly filled outer plane, and ends, before relaxing and in 2 cells of its face, in KO, Nb₂O₄ at 2.0 Å", "Al₂O₃ ends, before relaxing and in one cell of its face, in AlO₂, Al at 0.9 Å, O₂ at 2.0 Å"], "other_endings": [], "bonding": "shortest distance across 1.95 Å (Al–O, the film's atom first); contacts within 1.17 times their covalent radii and 0.7 Å of both atoms' shortest: Al–O 3.1 per nm² at 1.95 Å, O–K 12.3 per nm² at 2.84–2.92 Å, Al–K 6.2 per nm² at 3.16–3.20 Å", "structure": {"cell_A": [[-4.012, 4.025, 0.0], [-4.038, -4.025, 0.0], [0.0, 0.0, 56.0]], "symbols": "K O Nb O O Nb O O K O K O Nb O O Nb O O K O K O Nb O O Nb O O K O K O Nb O O Nb O O K O K O Nb O O Nb O O O K O O Al Al O O Al Al O O O O Al Al O O Al Al O O O O Al Al O O Al Al O O O O Al Al O O Al Al O O O O Al Al O O Al Al O O O O Al Al O O Al Al O O O O Al Al O O Al Al O O O O Al Al O O Al Al O O", "substrate_atoms": 50, "positions_from_the_learned_potential_A": [[-3.96, 0.06, 6.5], [-5.94, 2.1, 6.6], [-2.01, 2.01, 8.77], [-1.95, 0.15, 8.5], [-3.87, 2.07, 8.5], [-2.05, -2.05, 8.36], [-5.93, 0.02, 8.48], [-4.01, -1.91, 8.48], [-4.02, 0.01, 10.59], [-5.98, -1.95, 10.61], [-8.05, 0.0, 10.56], [-5.96, 2.08, 10.67], [-2.07, 1.95, 12.61], [-1.97, 0.06, 12.61], [-3.95, 2.06, 12.61], [-2.09, -2.08, 12.61], [-5.99, 0.06, 12.61], [-3.97, -1.97, 12.61], [-4.04, -0.01, 14.59], [-5.98, -1.95, 14.59], [-0.01, -0.01, 14.59], [-1.96, -1.95, 14.59], [-2.07, 1.95, 16.58], [-1.97, 0.06, 16.58], [-3.95, 2.06, 16.58], [-2.09, -2.08, 16.58], [-5.99, 0.06, 16.58], [-3.97, -1.97, 16.58], [-4.04, -0.01, 18.56], [-5.98, -1.95, 18.56], [-0.01, -0.01, 18.56], [-1.96, -1.95, 18.56], [-2.07, 1.95, 20.54], [-1.97, 0.06, 20.54], [-3.95, 2.06, 20.54], [-2.09, -2.08, 20.54], [-5.99, 0.06, 20.54], [-3.97, -1.97, 20.54], [-4.02, 0.0, 22.58], [-5.98, -1.95, 22.51], [-4.03, -4.02, 22.55], [-1.95, -1.94, 22.53], [-2.06, 1.96, 24.72], [-1.92, 0.04, 24.63], [-3.98, 2.12, 24.61], [-2.03, -2.02, 24.38], [-5.97, 0.15, 24.6], [-3.89, -1.95, 24.59], [-5.95, -1.92, 26.52], [-7.98, 0.07, 26.52], [-5.73, -2.12, 49.5], [-3.98, -3.87, 49.47], [-3.85, -1.98, 49.23], [-6.86, -0.98, 48.68], [-5.83, 0.01, 47.64], [-3.86, -1.97, 47.41], [-4.85, -3.0, 46.42], [-5.9, 0.07, 45.76], [-7.75, -0.09, 45.66], [-5.95, -1.89, 45.56], [-5.78, -0.04, 43.81], [-1.95, 0.16, 43.69], [-5.83, -2.01, 43.63], [-6.87, 1.07, 42.89], [-7.85, 0.02, 41.89], [-5.92, -1.93, 41.77], [-4.87, -0.96, 40.77], [-7.93, 0.1, 40.03], [-3.76, -2.07, 39.97], [-3.94, 2.16, 39.85], [-7.81, -0.02, 38.1], [-6.0, -1.83, 37.98], [-5.84, 0.02, 37.92], [-4.89, -2.94, 37.18], [-3.84, -1.97, 36.18], [-5.93, 0.1, 36.06], [-6.9, -0.94, 35.06], [-3.93, -1.9, 34.32], [-5.79, -2.05, 34.26], [-3.98, -3.86, 34.14], [-3.81, -2.02, 32.39], [-3.99, 2.21, 32.29], [-7.87, 0.04, 32.21], [-4.92, -0.93, 31.47], [-5.89, -1.94, 30.43], [-7.94, 0.11, 30.34], [-4.91, 3.1, 29.35], [-5.91, -1.92, 28.46], [-3.81, 1.98, 28.47], [-2.0, 0.17, 28.44], [-3.71, -0.1, 49.5], [-1.96, -1.85, 49.47], [-1.83, 0.03, 49.23], [-4.84, 1.03, 48.68], [-3.82, 2.02, 47.64], [-1.85, 0.05, 47.41], [-2.83, -0.99, 46.42], [-3.88, 2.09, 45.76], [-5.73, 1.92, 45.66], [-3.93, 0.12, 45.56], [-3.76, 1.98, 43.81], [-3.97, -1.85, 43.69], [-3.81, 0.01, 43.63], [-4.86, 3.08, 42.89], [-5.83, 2.03, 41.89], [-3.9, 0.08, 41.77], [-2.85, 1.05, 40.77], [-5.91, 2.11, 40.03], [-1.74, -0.06, 39.97], [-5.96, 0.14, 39.85], [-5.79, 1.99, 38.1], [-3.98, 0.18, 37.98], [-3.82, 2.03, 37.92], [-2.87, -0.93, 37.18], [-1.83, 0.04, 36.18], [-3.91, 2.11, 36.06], [-4.88, 1.07, 35.06], [-1.91, 0.11, 34.32], [-3.77, -0.04, 34.26], [-1.96, -1.85, 34.14], [-1.79, 0.0, 32.39], [-6.01, 0.19, 32.29], [-5.84, 2.04, 32.22], [-2.87, 1.12, 31.47], [-3.87, 0.07, 30.51], [-5.92, 2.12, 30.37], [-6.9, 1.11, 29.34], [-3.89, 0.09, 28.71], [-5.79, 0.01, 28.46], [-3.97, -1.8, 28.43]], "relaxed_positions_A": [[-3.96, 0.06, 6.5], [-5.94, 2.1, 6.6], [-2.01, 2.01, 8.77], [-1.95, 0.15, 8.5], [-3.87, 2.07, 8.5], [-2.05, -2.05, 8.36], [-5.93, 0.02, 8.48], [-4.01, -1.91, 8.48], [-4.02, 0.01, 10.59], [-5.98, -1.95, 10.61], [-8.05, 0.0, 10.56], [-5.96, 2.08, 10.67], [-2.07, 1.95, 12.61], [-1.97, 0.06, 12.61], [-3.95, 2.06, 12.61], [-2.09, -2.08, 12.61], [-5.99, 0.06, 12.61], [-3.97, -1.97, 12.61], [-4.04, -0.01, 14.59], [-5.98, -1.95, 14.59], [-0.01, -0.01, 14.59], [-1.96, -1.95, 14.59], [-2.07, 1.95, 16.58], [-1.97, 0.06, 16.58], [-3.95, 2.06, 16.58], [-2.09, -2.08, 16.58], [-5.99, 0.06, 16.58], [-3.97, -1.97, 16.58], [-4.04, -0.01, 18.56], [-5.98, -1.95, 18.56], [-0.01, -0.01, 18.56], [-1.96, -1.95, 18.56], [-2.07, 1.95, 20.54], [-1.97, 0.06, 20.54], [-3.95, 2.06, 20.54], [-2.09, -2.08, 20.54], [-5.99, 0.06, 20.54], [-3.97, -1.97, 20.54], [-4.02, -0.0, 22.58], [-5.98, -1.95, 22.51], [-4.03, -4.02, 22.55], [-1.95, -1.95, 22.54], [-2.04, 1.97, 24.71], [-1.91, 0.04, 24.61], [-3.97, 2.11, 24.61], [-2.02, -2.02, 24.38], [-5.96, 0.14, 24.6], [-3.89, -1.94, 24.6], [-5.96, -1.93, 26.51], [-7.98, 0.06, 26.51], [-5.74, -2.12, 49.49], [-3.99, -3.87, 49.47], [-3.86, -1.99, 49.23], [-6.87, -0.99, 48.67], [-5.85, 0.01, 47.64], [-3.88, -1.97, 47.41], [-4.86, -3.0, 46.42], [-5.91, 0.07, 45.76], [-7.76, -0.09, 45.66], [-5.96, -1.89, 45.56], [-5.79, -0.04, 43.8], [-1.96, 0.16, 43.69], [-5.84, -2.01, 43.63], [-6.89, 1.06, 42.89], [-7.86, 0.02, 41.89], [-5.93, -1.93, 41.77], [-4.88, -0.96, 40.77], [-7.94, 0.1, 40.03], [-3.77, -2.07, 39.97], [-3.95, 2.15, 39.85], [-7.82, -0.02, 38.09], [-6.01, -1.84, 37.98], [-5.85, 0.02, 37.92], [-4.9, -2.95, 37.18], [-3.86, -1.98, 36.18], [-5.94, 0.1, 36.06], [-6.91, -0.95, 35.06], [-3.94, -1.9, 34.32], [-5.8, -2.06, 34.26], [-3.99, -3.87, 34.14], [-3.82, -2.02, 32.38], [-4.0, 2.21, 32.27], [-7.88, 0.04, 32.2], [-4.93, -0.93, 31.47], [-5.9, -1.95, 30.42], [-7.95, 0.1, 30.33], [-4.92, 3.1, 29.35], [-5.92, -1.93, 28.46], [-3.83, 1.98, 28.46], [-2.01, 0.16, 28.44], [-3.72, -0.11, 49.49], [-1.97, -1.86, 49.47], [-1.84, 0.03, 49.23], [-4.85, 1.03, 48.67], [-3.83, 2.02, 47.64], [-1.86, 0.04, 47.41], [-2.84, -0.99, 46.42], [-3.89, 2.08, 45.76], [-5.74, 1.92, 45.66], [-3.94, 0.12, 45.56], [-3.78, 1.97, 43.8], [-3.98, -1.85, 43.69], [-3.82, 0.0, 43.63], [-4.87, 3.07, 42.89], [-5.84, 2.03, 41.89], [-3.91, 0.08, 41.77], [-2.86, 1.05, 40.77], [-5.93, 2.11, 40.03], [-1.75, -0.06, 39.97], [-5.97, 0.14, 39.85], [-5.8, 1.99, 38.09], [-3.99, 0.18, 37.98], [-3.83, 2.03, 37.92], [-2.88, -0.93, 37.18], [-1.84, 0.04, 36.18], [-3.92, 2.11, 36.06], [-4.89, 1.07, 35.06], [-1.92, 0.11, 34.32], [-3.78, -0.04, 34.26], [-1.97, -1.85, 34.14], [-1.8, -0.0, 32.38], [-6.03, 0.19, 32.27], [-5.86, 2.04, 32.22], [-2.88, 1.11, 31.46], [-3.89, 0.06, 30.5], [-5.93, 2.12, 30.36], [-6.92, 1.11, 29.34], [-3.9, 0.08, 28.7], [-5.8, 0.01, 28.45], [-3.99, -1.81, 28.43]], "largest_force_eV_per_A": 0.069}, "notes_on_the_results": {"warnings": ["KNbO₃'s bare levels, and so the dipole, are those of its partly filled plane, and may be far from a real surface's. So may the line-up, where the crystals hardly bond."]}, "run_times": ["structure search with the learned potential PET-MAD and D3 (130 atoms): 268 s on 16 vCPUs (Intel Xeon).", "r²SCAN+rVV10 potentials and edges of a bulk crystal in our DFT code, 2 runs (5 to 10 atoms): 5 to 8 s each on 16 vCPUs (Intel Xeon).", "HSE06 band edges of a bulk crystal in our DFT code, 2 runs (5 to 10 atoms): 6 to 27 s each on 16 vCPUs (AMD EPYC, Intel Xeon).", "r²SCAN+rVV10 relaxation of a slab in our DFT code, 3 runs (50 to 130 atoms): 49 to 390 s each on 16 vCPUs (AMD EPYC, Intel Xeon).", "r²SCAN+rVV10 single point of a slab in our DFT code, 3 runs (50 to 130 atoms): 20 to 108 s each on 16 vCPUs (AMD EPYC)."]}